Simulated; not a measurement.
{"material": "Pnma Mg₂SiO₄(101) on P-3m1 PtS₂(0001)", "family": "junctions of semiconductors and insulators", "design": {"substrate": "PtS2", "film": "Mg2SiO4", "fit": 1}, "method": "One abrupt interface between two stoichiometric slabs in vacuum, at 0 K, with the film strained to the substrate. Indices are on the axes of each space group's standard setting. Each crystal was relaxed beforehand in r²SCAN+rVV10 in VASP. The learned potential PET-MAD ranked its faces and endings, and with D3 chose the arrangement, and but for magnetic metals and some other magnets set the film's thinning and inner displacements and each slab's far face, which DFT holds as they are. r²SCAN+rVV10 in our DFT code (PAW, 480 eV, dipole correction) relaxed up to 6 Å on each side of the interface, and the same atoms of each slab alone, for up to three pairs of endings. The values are those of the pair with the highest work of separation less the cost of its two cuts, which is the potential's less what the bare slabs gain in DFT. Band edges are those of the unstrained bulk crystals in HSE06, plus any spin–orbit shift from r²SCAN in VASP, lined up by the atoms' potentials in each slab's middle, and followed to the interface along any field there.", "check_against_measurements": {"summary": "The valence offsets were compared with published measurements on 103 pairs, whatever face was measured, and the conduction offsets on 40, many of them derived from measured gaps. They were 0.91 and 0.93 eV off (root mean square). Half of the valence offsets were within 0.38 eV, but 19 missed by over 1 eV, and the worst by 3.9 eV. Sorted afterwards, those with a face that is said to be made neutral by a partly filled plane, or with a warning of a field, did no better than predicting no change, and those with a gap of over 6 eV were about 1.2 eV off. The work and the dipole are unchecked. About a fifth of the library was added after this comparison: most of its magnets, ordered alloys and semimetals, every crystal of over 24 atoms, and those with Pr, Nd or a noble gas.", "properties": {"valence offset": {"bar": "missed, with a mean error in a change of 0.92 eV, against a bar of 0.35 and 1.76 for predicting no change", "least_change_taken_as_resolved": "0.95 eV"}, "conduction offset": {"bar": "missed, with a mean error in a change of 0.70 eV, against a bar of 0.35 and 1.42 for predicting no change", "least_change_taken_as_resolved": "0.95 eV"}}}, "warnings": ["Only those faces of Mg₂SiO₄ that have small cells were tried, so it may have one of lower energy.", "Nothing tests how far the two crystals would react in time, or whether this interface could be grown. Other faces, endings or oxygen contents can give very different values."], "caution": "Some of these results are doubtful; see the notes after them.", "substrate": {"formula": "PtS2", "space_group": "P-3m1", "lattice_lengths_A": [3.556, 3.556, 5.094], "face": "(0001)", "cells_in_the_ending": 1, "outer_planes_before_relaxing": "S, Pt at 1.2 Å, S at 2.5 Å", "on_the_relaxed_bare_face": "each element's outermost atom lies at a depth of 0.0 Å for S and 1.2 Å for Pt", "hse06_gap_eV": 1.2, "r2scan_rvv10_gap_without_spin_orbit_coupling_eV": 0.73, "spin_orbit_coupling_included": true, "bare_ionisation_energy_eV": 5.98, "bare_electron_affinity_eV": 4.78}, "film": {"formula": "Mg2SiO4", "space_group": "Pnma", "lattice_lengths_A": [10.116, 5.941, 4.739], "face": "(101)", "cells_in_the_ending": 1, "outer_planes_before_relaxing": "Mg₂, O₃ at 0.5 Å, Mg₂O at 1.1 Å, SiO₂ at 1.4 Å (the cut goes through a plane of Mg₄, and leaves it partly filled, with Mg₂)", "on_the_relaxed_bare_face": "each element's outermost atom lies at a depth of 0.0 Å for Mg, 0.1 Å for O and 0.9 Å for Si", "note": "The lattice lengths are the unstrained crystal's, and the bare levels the strained film's.", "hse06_gap_eV": 6.78, "r2scan_rvv10_gap_without_spin_orbit_coupling_eV": 5.67, "spin_orbit_coupling_included": false, "bare_ionisation_energy_eV": 6.37, "bare_electron_affinity_eV": -0.41}, "fit": "1 cell of Mg₂SiO₄(101) on 6 of PtS₂(0001), with [010] along [1-100], in 65.7 Å² and 230 atoms; the film is strained by +3.7% and −4.5% in the plane and +0.5% along its normal", "values": {"valence_offset_eV": -0.73, "conduction_offset_eV": 4.85, "work_of_separation_J_per_m2": 0.49, "shortest_distance_across_A": 2.66, "interface_dipole_eV": -0.34, "alignment": "straddling (type I), with the lower conduction edge in PtS₂ and the higher valence edge in PtS₂"}, "standard_errors": {}, "definitions": {"valence_offset_eV": "The film's valence edge less the substrate's.", "conduction_offset_eV": "The film's conduction edge less the substrate's.", "work_of_separation_J_per_m2": "The energy to part the interface into two relaxed slabs, with the film still strained.", "shortest_distance_across_A": "The shortest distance between an atom of the substrate and one of the film.", "interface_dipole_eV": "How far joining raises the film's levels against the substrate's, from where a common vacuum level puts them."}, "search": ["the learned potential PET-MAD, with D3's dispersion, relaxed 32 placings, and has a work of separation of 0.68 J/m² for this one", "PtS₂ ends, before relaxing and in one cell of its face, in S, Pt at 1.2 Å, S at 2.5 Å", "Mg₂SiO₄ ends, before relaxing and in one cell of its face, in Mg₂, O₃ at 0.5 Å, Mg₂O at 1.1 Å, SiO₂ at 1.4 Å (the cut goes through a plane of Mg₄, and leaves it partly filled, with Mg₂)"], "other_endings": [], "bonding": "shortest distance across 2.66 Å (Mg–S, the film's atom first); contacts within 1.17 times their covalent radii and 0.7 Å of both atoms' shortest: Mg–S 4.6 per nm² at 2.66–2.86 Å", "structure": {"cell_A": [[0.0, 6.159, 0.0], [-10.668, 0.0, 0.0], [0.0, 0.0, 60.48]], "symbols": "S Pt S S Pt S S Pt S S Pt S S Pt S S Pt S S Pt S S Pt S S Pt S S Pt S S Pt S S Pt S S Pt S S Pt S S Pt S S Pt S S Pt S S Pt S S Pt S S Pt S S Pt S S Pt S S Pt S S Pt S S Pt S S Pt S S Pt S S Pt S S Pt S S Pt S Mg Mg O O O O Mg Mg O O Si O O Si Si O O Si O O Mg Mg O O O O Mg Mg Mg Mg O O O O Mg Mg O O Si O O Si Si O O Si O O Mg Mg O O O O Mg Mg Mg Mg O O O O Mg Mg O O Si O O Si Si O O Si O O Mg Mg O O O O Mg Mg Mg Mg O O O O Mg Mg O O Si O O Si Si O O Si O O Mg Mg O O O O Mg Mg Mg Mg O O O O Mg Mg O O Si O O Si Si O O Si O O Mg Mg O O O O Mg Mg", "substrate_atoms": 90, "positions_from_the_learned_potential_A": [[-5.34, 1.02, 7.2], [-7.12, 6.15, 8.44], [-7.12, 2.05, 9.65], [-5.33, 1.03, 12.28], [-7.11, -0.0, 13.51], [-7.11, 2.05, 14.73], [-5.33, 1.03, 17.38], [-7.11, -0.0, 18.6], [-7.11, 2.05, 19.83], [-5.33, 1.03, 22.47], [-7.11, -0.0, 23.7], [-7.11, 2.05, 24.92], [-5.35, 1.03, 27.58], [-7.1, 0.02, 28.83], [-7.14, 2.07, 30.06], [-7.12, 4.1, 7.2], [-8.89, 3.07, 8.44], [-8.89, 5.13, 9.65], [-7.11, 4.11, 12.28], [-8.89, 3.08, 13.51], [-8.89, 5.13, 14.73], [-7.11, 4.11, 17.38], [-8.89, 3.08, 18.6], [-8.89, 5.13, 19.83], [-7.11, 4.11, 22.47], [-8.89, 3.08, 23.7], [-8.89, 5.13, 24.92], [-7.1, 4.11, 27.62], [-8.88, 3.08, 28.82], [-8.88, 5.19, 30.06], [-1.78, 1.02, 7.2], [-3.56, 6.15, 8.44], [-3.56, 2.05, 9.65], [-1.78, 1.03, 12.28], [-3.56, -0.0, 13.51], [-3.56, 2.05, 14.73], [-1.78, 1.03, 17.38], [-3.56, -0.0, 18.6], [-3.56, 2.05, 19.83], [-1.78, 1.03, 22.47], [-3.56, -0.0, 23.7], [-3.56, 2.05, 24.92], [-1.76, 1.03, 27.56], [-3.56, 6.13, 28.77], [-3.58, 2.0, 30.04], [-3.56, 4.1, 7.2], [-5.34, 3.07, 8.44], [-5.34, 5.13, 9.65], [-3.56, 4.11, 12.28], [-5.33, 3.08, 13.51], [-5.33, 5.13, 14.73], [-3.56, 4.11, 17.38], [-5.33, 3.08, 18.6], [-5.33, 5.13, 19.83], [-3.56, 4.11, 22.47], [-5.33, 3.08, 23.7], [-5.33, 5.13, 24.92], [-3.55, 4.07, 27.61], [-5.34, 3.08, 28.84], [-5.32, 5.15, 30.03], [-8.89, 1.02, 7.2], [-0.0, 6.15, 8.44], [-0.0, 2.05, 9.65], [-8.89, 1.03, 12.28], [0.0, 0.0, 13.51], [-0.0, 2.05, 14.73], [-8.89, 1.03, 17.38], [0.0, 0.0, 18.6], [-0.0, 2.05, 19.83], [-8.89, 1.03, 22.47], [0.0, 0.0, 23.7], [-0.0, 2.05, 24.92], [-8.88, 1.05, 27.59], [-10.66, 6.15, 28.78], [-10.63, 2.01, 30.02], [-0.0, 4.1, 7.2], [-1.78, 3.07, 8.44], [-1.78, 5.13, 9.65], [-0.0, 4.11, 12.28], [-1.78, 3.08, 13.51], [-1.78, 5.13, 14.73], [-0.0, 4.11, 17.38], [-1.78, 3.08, 18.6], [-1.78, 5.13, 19.83], [-0.0, 4.11, 22.47], [-1.78, 3.08, 23.7], [-1.78, 5.13, 24.92], [-0.02, 4.08, 27.6], [-1.77, 3.06, 28.83], [-1.79, 5.14, 30.03], [-8.21, 3.59, 53.28], [-2.87, 3.98, 53.22], [-0.98, 0.82, 53.14], [-1.0, 3.6, 53.16], [-7.02, 2.21, 53.04], [-7.31, 5.21, 52.68], [-0.22, 5.39, 52.35], [-5.53, 5.34, 51.94], [-3.58, 5.34, 52.14], [-3.02, 2.34, 52.25], [-1.38, 2.14, 52.36], [-9.36, 0.47, 51.62], [-9.33, 4.05, 51.77], [-6.46, 2.22, 51.55], [-8.38, 5.39, 51.44], [-5.55, 0.93, 51.12], [-5.53, 3.52, 51.17], [-2.85, 5.36, 50.68], [-1.22, 5.32, 50.68], [-0.83, 2.23, 50.78], [-9.46, 2.2, 50.59], [-3.96, 2.26, 50.47], [-7.52, 2.26, 50.28], [-7.66, 5.32, 49.98], [-3.15, 0.52, 49.77], [-3.17, 4.05, 49.75], [-6.49, 3.77, 49.29], [-1.16, 3.76, 49.34], [-1.14, 0.73, 49.33], [-6.5, 0.74, 49.27], [-9.83, 0.93, 48.79], [-9.83, 3.55, 48.82], [-5.26, 2.25, 48.67], [-5.46, 5.34, 48.35], [-8.96, 5.32, 48.2], [-3.53, 5.33, 48.05], [-1.47, 5.34, 47.92], [-1.14, 2.26, 47.9], [-10.16, 2.25, 47.88], [-7.39, 0.5, 47.4], [-7.38, 4.01, 47.41], [-4.55, 2.25, 47.23], [-6.48, 5.34, 47.07], [-3.64, 0.93, 46.89], [-3.65, 3.57, 46.89], [-0.87, 5.33, 46.42], [-9.9, 5.32, 46.4], [-9.56, 2.24, 46.38], [-7.51, 2.25, 46.25], [-2.09, 2.26, 46.12], [-5.58, 2.25, 45.93], [-5.8, 5.33, 45.6], [-1.21, 0.48, 45.49], [-1.2, 4.02, 45.48], [-4.56, 3.79, 44.99], [-9.89, 3.79, 44.99], [-9.89, 0.71, 44.99], [-4.56, 0.71, 44.99], [-7.9, 0.94, 44.49], [-7.91, 3.56, 44.5], [-3.31, 2.25, 44.38], [-3.54, 5.33, 44.05], [-7.03, 5.33, 43.86], [-1.61, 5.33, 43.73], [-10.22, 5.34, 43.6], [-9.89, 2.26, 43.58], [-8.24, 2.25, 43.57], [-5.47, 0.5, 43.09], [-5.46, 4.01, 43.09], [-2.63, 2.25, 42.91], [-4.56, 5.34, 42.75], [-1.72, 0.93, 42.58], [-1.73, 3.57, 42.58], [-9.62, 5.33, 42.1], [-7.98, 5.32, 42.09], [-7.64, 2.24, 42.06], [-5.59, 2.25, 41.94], [-0.17, 2.26, 41.81], [-3.66, 2.25, 41.62], [-3.88, 5.33, 41.29], [-9.96, 0.48, 41.17], [-9.95, 4.02, 41.17], [-2.64, 3.79, 40.68], [-7.97, 3.79, 40.68], [-7.97, 0.71, 40.68], [-2.64, 0.71, 40.68], [-5.98, 0.94, 40.18], [-5.99, 3.56, 40.18], [-1.39, 2.25, 40.06], [-1.62, 5.33, 39.73], [-5.11, 5.33, 39.55], [-10.35, 5.33, 39.42], [-8.3, 5.34, 39.29], [-7.97, 2.26, 39.27], [-6.32, 2.25, 39.25], [-3.55, 0.5, 38.78], [-3.54, 4.01, 38.78], [-0.71, 2.25, 38.6], [-2.64, 5.34, 38.44], [-10.47, 0.93, 38.26], [-10.48, 3.57, 38.26], [-7.7, 5.33, 37.79], [-6.06, 5.32, 37.77], [-5.72, 2.25, 37.77], [-3.68, 2.25, 37.6], [-8.9, 2.24, 37.44], [-1.74, 2.25, 37.32], [-1.93, 5.33, 37.01], [-8.02, 0.49, 36.87], [-8.04, 4.01, 36.89], [-0.67, 3.81, 36.38], [-6.07, 3.8, 36.3], [-6.05, 0.67, 36.31], [-0.69, 0.69, 36.37], [-4.05, 0.95, 35.94], [-4.06, 3.57, 35.9], [-10.16, 2.22, 35.71], [-10.33, 5.33, 35.42], [-3.23, 5.33, 35.19], [-8.41, 5.28, 34.96], [-6.36, 5.32, 34.9], [-6.01, 2.23, 35.0], [-4.37, 2.25, 34.97], [-1.66, 0.46, 34.55], [-1.64, 4.03, 34.58], [-9.48, 2.27, 34.22], [-0.73, 5.32, 34.14], [-8.58, 0.93, 33.81], [-8.49, 3.5, 34.05], [-5.77, 5.27, 33.33], [-4.13, 5.44, 33.43], [-3.64, 2.22, 33.54], [-1.71, 2.28, 33.74], [-6.96, 2.31, 33.28], [-10.61, 2.16, 33.04], [-0.17, 5.31, 32.67], [-6.12, 0.56, 32.56], [-6.2, 3.95, 32.56], [-4.21, 0.87, 32.31], [-9.74, 0.58, 32.2]], "relaxed_positions_A": [[-5.34, 1.02, 7.2], [-7.12, 6.15, 8.44], [-7.12, 2.05, 9.65], [-5.33, 1.03, 12.28], [-7.11, 0.0, 13.51], [-7.11, 2.05, 14.73], [-5.33, 1.03, 17.38], [-7.11, 0.0, 18.6], [-7.11, 2.05, 19.83], [-5.33, 1.03, 22.47], [-7.11, 0.0, 23.7], [-7.11, 2.05, 24.92], [-5.36, 1.0, 27.59], [-7.11, -0.02, 28.83], [-7.15, 2.03, 30.07], [-7.12, 4.1, 7.2], [-8.89, 3.07, 8.44], [-8.89, 5.13, 9.65], [-7.11, 4.11, 12.28], [-8.89, 3.08, 13.51], [-8.89, 5.13, 14.73], [-7.11, 4.11, 17.38], [-8.89, 3.08, 18.6], [-8.89, 5.13, 19.83], [-7.11, 4.11, 22.47], [-8.89, 3.08, 23.7], [-8.89, 5.13, 24.92], [-7.1, 4.08, 27.62], [-8.89, 3.06, 28.82], [-8.89, 5.15, 30.07], [-1.78, 1.02, 7.2], [-3.56, 6.15, 8.44], [-3.56, 2.05, 9.65], [-1.78, 1.03, 12.28], [-3.56, 0.0, 13.51], [-3.56, 2.05, 14.73], [-1.78, 1.03, 17.38], [-3.56, 0.0, 18.6], [-3.56, 2.05, 19.83], [-1.78, 1.03, 22.47], [-3.56, 0.0, 23.7], [-3.56, 2.05, 24.92], [-1.76, 1.01, 27.55], [-3.57, 6.11, 28.76], [-3.57, 1.97, 30.04], [-3.56, 4.1, 7.2], [-5.34, 3.07, 8.44], [-5.34, 5.13, 9.65], [-3.56, 4.11, 12.28], [-5.33, 3.08, 13.51], [-5.33, 5.13, 14.73], [-3.56, 4.11, 17.38], [-5.33, 3.08, 18.6], [-5.33, 5.13, 19.83], [-3.56, 4.11, 22.47], [-5.33, 3.08, 23.7], [-5.33, 5.13, 24.92], [-3.57, 4.05, 27.61], [-5.35, 3.05, 28.85], [-5.32, 5.11, 30.07], [-8.89, 1.02, 7.2], [-0.0, 6.15, 8.44], [-0.0, 2.05, 9.65], [-8.89, 1.03, 12.28], [0.0, 0.0, 13.51], [0.0, 2.05, 14.73], [-8.89, 1.03, 17.38], [0.0, 0.0, 18.6], [0.0, 2.05, 19.83], [-8.89, 1.03, 22.47], [0.0, 0.0, 23.7], [0.0, 2.05, 24.92], [-8.88, 1.02, 27.59], [-10.67, 6.13, 28.78], [-10.65, 2.0, 30.02], [-0.0, 4.1, 7.2], [-1.78, 3.07, 8.44], [-1.78, 5.13, 9.65], [0.0, 4.11, 12.28], [-1.78, 3.08, 13.51], [-1.78, 5.13, 14.73], [0.0, 4.11, 17.38], [-1.78, 3.08, 18.6], [-1.78, 5.13, 19.83], [0.0, 4.11, 22.47], [-1.78, 3.08, 23.7], [-1.78, 5.13, 24.92], [-0.03, 4.07, 27.59], [-1.78, 3.05, 28.83], [-1.8, 5.12, 30.04], [-8.21, 3.61, 53.28], [-2.87, 4.0, 53.22], [-0.98, 0.84, 53.14], [-1.0, 3.62, 53.16], [-7.02, 2.22, 53.03], [-7.31, 5.23, 52.68], [-0.22, 5.41, 52.34], [-5.53, 5.36, 51.94], [-3.58, 5.36, 52.13], [-3.02, 2.36, 52.25], [-1.38, 2.16, 52.36], [-9.36, 0.49, 51.62], [-9.33, 4.07, 51.76], [-6.46, 2.24, 51.55], [-8.38, 5.41, 51.43], [-5.55, 0.95, 51.12], [-5.53, 3.54, 51.17], [-2.86, 5.38, 50.68], [-1.22, 5.34, 50.68], [-0.83, 2.25, 50.78], [-9.46, 2.22, 50.59], [-3.96, 2.28, 50.47], [-7.52, 2.28, 50.27], [-7.66, 5.34, 49.97], [-3.15, 0.54, 49.77], [-3.17, 4.07, 49.75], [-6.49, 3.79, 49.29], [-1.16, 3.78, 49.34], [-1.14, 0.75, 49.33], [-6.5, 0.76, 49.27], [-9.83, 0.95, 48.79], [-9.83, 3.57, 48.82], [-5.26, 2.27, 48.67], [-5.46, 5.36, 48.35], [-8.96, 5.34, 48.19], [-3.53, 5.35, 48.04], [-1.47, 5.36, 47.91], [-1.14, 2.28, 47.89], [-10.16, 2.27, 47.88], [-7.4, 0.52, 47.4], [-7.38, 4.03, 47.4], [-4.55, 2.27, 47.22], [-6.48, 5.36, 47.07], [-3.64, 0.95, 46.89], [-3.65, 3.59, 46.89], [-0.87, 5.35, 46.41], [-9.9, 5.34, 46.4], [-9.56, 2.26, 46.38], [-7.51, 2.27, 46.25], [-2.09, 2.28, 46.12], [-5.58, 2.27, 45.93], [-5.8, 5.35, 45.6], [-1.21, 0.5, 45.48], [-1.2, 4.04, 45.48], [-4.56, 3.81, 44.99], [-9.89, 3.81, 44.99], [-9.89, 0.73, 44.99], [-4.56, 0.73, 44.99], [-7.9, 0.96, 44.49], [-7.91, 3.58, 44.49], [-3.31, 2.27, 44.37], [-3.54, 5.35, 44.05], [-7.03, 5.35, 43.86], [-1.61, 5.35, 43.73], [-10.22, 5.36, 43.6], [-9.89, 2.28, 43.58], [-8.24, 2.27, 43.56], [-5.47, 0.52, 43.09], [-5.46, 4.03, 43.09], [-2.63, 2.27, 42.91], [-4.56, 5.36, 42.75], [-1.72, 0.95, 42.57], [-1.73, 3.59, 42.57], [-9.62, 5.35, 42.1], [-7.98, 5.34, 42.08], [-7.64, 2.26, 42.06], [-5.59, 2.27, 41.93], [-0.17, 2.28, 41.8], [-3.66, 2.27, 41.61], [-3.88, 5.35, 41.29], [-9.96, 0.5, 41.17], [-9.95, 4.04, 41.17], [-2.64, 3.81, 40.67], [-7.97, 3.81, 40.67], [-7.97, 0.73, 40.67], [-2.64, 0.73, 40.67], [-5.98, 0.96, 40.18], [-5.99, 3.58, 40.18], [-1.39, 2.27, 40.06], [-1.62, 5.35, 39.73], [-5.11, 5.35, 39.54], [-10.35, 5.35, 39.41], [-8.3, 5.36, 39.28], [-7.97, 2.28, 39.26], [-6.32, 2.27, 39.25], [-3.55, 0.52, 38.77], [-3.54, 4.03, 38.77], [-0.71, 2.27, 38.6], [-2.64, 5.36, 38.44], [-10.47, 0.95, 38.26], [-10.48, 3.59, 38.26], [-7.7, 5.35, 37.78], [-6.06, 5.34, 37.77], [-5.72, 2.27, 37.75], [-3.67, 2.27, 37.65], [-8.9, 2.26, 37.47], [-1.74, 2.26, 37.3], [-1.94, 5.35, 36.99], [-8.03, 0.49, 36.83], [-8.04, 4.04, 36.86], [-0.68, 3.83, 36.4], [-6.06, 3.82, 36.34], [-6.03, 0.7, 36.33], [-0.69, 0.7, 36.38], [-4.04, 0.97, 35.91], [-4.06, 3.6, 35.9], [-10.17, 2.25, 35.69], [-10.34, 5.36, 35.38], [-3.23, 5.35, 35.21], [-8.4, 5.3, 35.05], [-6.36, 5.33, 34.86], [-5.99, 2.26, 34.97], [-4.35, 2.29, 34.99], [-1.67, 0.46, 34.5], [-1.65, 4.03, 34.56], [-9.47, 2.31, 34.22], [-0.74, 5.32, 34.12], [-8.54, 0.97, 33.83], [-8.49, 3.55, 34.02], [-5.79, 5.28, 33.3], [-4.15, 5.41, 33.4], [-3.63, 2.27, 33.54], [-1.68, 2.29, 33.76], [-6.96, 2.34, 33.29], [-10.59, 2.16, 33.01], [-0.2, 5.31, 32.62], [-6.11, 0.58, 32.51], [-6.25, 3.99, 32.46], [-4.19, 0.89, 32.38], [-9.69, 0.55, 32.29]], "largest_force_eV_per_A": 0.018}, "notes_on_the_results": {"warnings": ["Mg₂SiO₄'s bare levels, and so the dipole, are those of its partly filled plane, and may be far from a real surface's. So may the line-up, where the crystals hardly bond."]}, "run_times": ["structure search with the learned potential PET-MAD and D3 (230 atoms): 726 s on 16 vCPUs (AMD EPYC).", "r²SCAN+rVV10 potentials and edges of a bulk crystal in our DFT code, 2 runs (3 to 28 atoms): 4 to 7 s each on 16 vCPUs (AMD EPYC, Intel Xeon).", "HSE06 band edges of a bulk crystal in our DFT code, 2 runs (3 to 28 atoms): 6 to 14 s each on 16 vCPUs (Intel Xeon).", "r²SCAN+rVV10 relaxation of a slab in our DFT code, 3 runs (90 to 230 atoms): 29 to 977 s each on 16 vCPUs (AMD EPYC, Intel Xeon).", "r²SCAN+rVV10 single point of a slab in our DFT code, 3 runs (90 to 230 atoms): 23 to 317 s each on 16 vCPUs (AMD EPYC, Intel Xeon)."]}